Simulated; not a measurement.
{"property": "local vibrational modes of a defect", "host": "bixbyite In₂O₃", "formula": "In2O3", "defect": "Ti on a site of In paired with an interstitial O", "symbol": "Ti_In–O_i", "charge": "+1", "space_group_of_the_host": "Ia-3", "series": ["Local modes of an interstitial O paired with another defect, in bixbyite In₂O₃", "Local modes of Ti_In–O_i in bixbyite In₂O₃, by charge", "Local modes of Ti_In–O_i(+1) across hosts"], "method": "Every value is calculated by DFT, and not measured, in the plane-wave PAW program VASP 6.6.1, and is in the meta-GGA r²SCAN unless it's under another method's name. The cell has 80 sites, on the lattice of r²SCAN in our DFT code, with one mean-value k-point, a cutoff of 500 eV and the PAW files In_d, O_GW_new and Ti_sv_GW. Its charge has a uniform background, and its forces no correction for that. Each run began with a rough one in PBEsol, from neutral atoms, whose mismatch in charge can set off a BRMIX warning there. The form and spin that it starts from were the lowest at this charge in HSE06, in a search of many sites, shapes and spins in our DFT code, on an earlier build, in which this charge is stable for some Fermi levels. That leaves out states whose carrier spreads into the host's bands. Such a search misses a lower form in about 4% of cases. r²SCAN relaxed that start, and moved the light atom (O#1) by ±0.02 Å along three axes. The other force constants began as the perfect supercell's in r²SCAN, with guessed springs for new bonds. Those that a local mode needs were then calculated, by further moves along it, until at least 95% of it lay along calculated moves. That analysis is by our own code. To compare methods, the screened hybrid HSE06 and the GGAs PBEsol and RPBE were each set to relax the defect in that cell, and to move it there along the highest of those modes, up to three (only the highest of a degenerate set), allowing for a small change in their shape. All keep that one lattice. Each method's own would change its values. There is no dispersion term, spin–orbit coupling, temperature or zero-point expansion of the lattice.", "lab_check": "For modes of heavier atoms, r²SCAN passed a check against 45 measured lines in semiconductors, with none in an oxide. It found no mode for one. Its harmonic values of the rest were 2.0% off on average and 9% at worst, and its changes between defects in one host were 8% off, with the right sign in 269 of the 270 that were over 3%. HSE06 was about 2% off, and PBEsol and RPBE 3 to 4% too low. Over both H and heavier atoms, 45 isotope shifts were 4.6% off. Most of the measured lines were read in abstracts, reviews and tables, and no mode in a gap of the host's bands was among them.", "known_error": "In 95 defects in oxides, nitrides and other crystals with wide gaps, a cell of about twice this size changed local modes by 0.5% on average and 2.6% at most, but for one that relaxed otherwise. A 2×2×2 k-mesh changed those of about 120 defects by 0.2% on average and 3% at most. Harder PAW files at 950 eV changed 115 defects' modes by 0.5% on average and 7% at most. Moving every atom changed three defects' by at most 0.2%. A mode near a band's edge can count as local in one cell and not in another, and one can be missed if it's weakly localised, above all in a gap, or if it lies mostly on a displaced neighbour. Under 1,000 cm⁻¹ HSE06's values, which come from its forces, are now and then rough. ", "definitions": "A local mode here lies outside the perfect crystal's phonon bands (over 1% above their top, or in a gap and 2.5% clear of them), and has at least 30% of its kinetic energy on the light atoms and their neighbours. The defect's other atoms may have modes of their own, which are given apart, and only where they were calculated and lie over 2% above the bands. The point group is that of the atoms within about 3 Å of the defect, to 0.05 Å. Modes that it makes degenerate are given as one, at their mean, since the cell's shape and its k-points can split them, and can lower the point group too. Wavenumbers are harmonic unless they're called anharmonic, and are for each element's commonest isotope. Whether a mode shows in infrared absorption or Raman scattering isn't calculated. A light atom's force constants and own wavenumbers are with every other atom held, along its three principal axes, and aren't lines of a spectrum. Its quartiles are those of the wavenumbers among which its kinetic energy along that axis is shared once all atoms move. Inside the host's bands these are rough, since they rest mostly on the perfect crystal's force constants, and are no sharp lines. A small v is a vacancy.", "notes": ["The perfect host's force constants were calculated with the PAW file In_d_GW in place of In_d."], "structure_in_r²SCAN": {"shape": "One Ti lies on a 6-fold site of In, with 7 O at 1.95 to 2.15 Å. One O lies between the sites, with 1 O at 1.46 Å, 1 Ti at 1.97 Å and 1 In at 2.18 Å. Those two atoms are 1.97 Å apart. Of the host's other atoms, these have drawn apart: O–In from 2.21 to 3.02 Å.", "point_group": "C1", "atoms_Å": {"O#1": "0.000 0.000 0.000", "O#2": "-0.850 1.187 -0.056", "Ti#3": "-1.371 -0.229 -1.393", "In#4": "1.371 0.129 1.691"}, "largest_force_left_eV/Å": 0.008}, "electrons_in_r²SCAN": {"net_spin_μB": 0, "least_gap_within_one_spin_at_the_k_point_eV": 2.54, "energies_of_other_net_spins_above_it_unrelaxed_eV": {"2 μB": 2.61}}, "top_of_the_host's_phonon_bands_in_r²SCAN": "628 cm⁻¹, from the force constants of a perfect cell of 160 sites. Those lack the long-range field of the longest longitudinal optical waves, which may lie higher, or in a gap. Without that field a gap among the optical bands can also close, and a mode in it then isn't listed.", "local_modes": [{"r²SCAN_wavenumber_cm⁻¹": 924, "degeneracy": 1, "lies": "47% above the host's phonon bands", "motion": "It mainly stretches O#2–O#1.", "shares_of_its_kinetic_energy": {"O#2": 0.5, "O#1": 0.48}, "moves_for_a_longest_of_1": {"O#1": "0.62 -0.74 0.16", "O#2": "-0.51 0.85 0.07"}, "changes_of_bonds_with_those_moves": {"O#1–O#2": 1.96, "O#1–Ti#3": 0.5, "O#1–In#4": -0.48}, "direction_of_O#1's_move": "11° from a ⟨110⟩ direction", "isotopes_in_r²SCAN": [{"change": "¹⁸O in place of ¹⁶O at O#1", "wavenumber_cm⁻¹": 899, "shift_cm⁻¹": -24.9}, {"change": "¹⁸O in place of ¹⁶O at O#2", "wavenumber_cm⁻¹": 898, "shift_cm⁻¹": -26.0}], "by_method_cm⁻¹": {"r²SCAN": 924, "HSE06": 1010, "PBEsol": 918, "RPBE": 892}, "methods'_range_as_%_of_their_mean": 12.5}], "light_atoms_in_r²SCAN": [{"atom": "O#1", "neighbours_Å": {"O#2": 1.461, "Ti#3": 1.968, "In#4": 2.18}, "principal_axes": [{"axis": "-0.71 0.63 -0.33", "force_constant_eV/Å²": 28.4, "own_wavenumber_cm⁻¹": 695, "quartiles_cm⁻¹": [240, 610, 920]}, {"axis": "0.33 0.70 0.64", "force_constant_eV/Å²": 14.2, "own_wavenumber_cm⁻¹": 492, "quartiles_cm⁻¹": [290, 520, 610]}, {"axis": "0.63 0.34 -0.70", "force_constant_eV/Å²": 4.51, "own_wavenumber_cm⁻¹": 277, "quartiles_cm⁻¹": [210, 220, 320]}]}], "bonds_by_method_Å": {"O#1–O#2": {"r²SCAN": 1.461, "HSE06": 1.43, "PBEsol": 1.453, "RPBE": 1.471}}, "host_crystal": {"primitive_cell_Å": ["5.0785 5.0785 5.0785", "5.0785 -5.0785 -5.0785", "-5.0785 5.0785 -5.0785"], "supercell_matrices": {"80 sites": [[1, 0, 1], [0, 1, 1], [-1, -1, 0]]}}, "run_times": ["r²SCAN relaxation, force constants and local modes, in VASP, in the small cell (81 atoms): 1,961 s on 16 vCPUs (AMD EPYC).", "HSE06 relaxation and displacements, in VASP, in the small cell (81 atoms): 3,939 s on 32 vCPUs (AMD EPYC).", "PBEsol relaxation and displacements, in VASP, in the small cell (81 atoms): 449 s on 16 vCPUs (AMD EPYC).", "RPBE relaxation and displacements, in VASP, in the small cell (81 atoms): 524 s on 16 vCPUs (AMD EPYC).", "r²SCAN single point at another spin, in VASP, in the small cell (81 atoms): 280 s on 16 vCPUs (AMD EPYC)."]}